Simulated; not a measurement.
{"material": "R-3m PdCoO₂(01-12) on P-4m2 InGaAs₂(100) [zincblende (110)]", "family": "metals on semiconductors and insulators", "design": {"substrate": "InGaAs2", "film": "PdCoO2", "fit": 1}, "method": "One abrupt interface between two stoichiometric slabs in vacuum, at 0 K, with the film strained to the substrate. Indices are on the axes of each space group's standard setting. Each crystal was relaxed beforehand in r²SCAN+rVV10 in VASP. The learned potential PET-MAD ranked its faces and endings, and with D3 chose the arrangement, and but for magnetic metals and some other magnets set the film's thinning and inner displacements and each slab's far face, which DFT holds as they are. r²SCAN+rVV10 in our DFT code (PAW, 480 eV, dipole correction) relaxed up to 6 Å on each side of the interface, and the same atoms of each slab alone, for up to three pairs of endings. The values are those of the pair with the highest work of separation less the cost of its two cuts, which is the potential's less what the bare slabs gain in DFT. Band edges are those of the unstrained bulk crystals in HSE06, plus any spin–orbit shift from r²SCAN in VASP, lined up by the atoms' potentials in each slab's middle, and followed to the interface along any field there.", "check_against_measurements": {"summary": "The barriers were compared with published measurements on 249 pairs, whatever face was measured and with a pair's two barriers related by its measured gap, and were 0.45 eV off for electrons and 0.53 for holes (root mean square), with the largest misses on wide gaps. Their differences between two substrates under one metal beat predicting none, though for electrons only narrowly without the gaps of over 5 eV, but those between two metals on one substrate didn't: they were 0.44 eV off against 0.38, though 70% of those measured at 0.2 eV or more had the right sign. The works were compared with those of 62 pairs, mostly from liquid drops on ceramics or glass and then raised by 28% (the median by which the solid metals' calculated surface energies exceed their liquids' measured surface tensions), and were 0.76 J/m² too high on average, most of all on nitrides, SiC and diamond, and their differences were worse than predicting none (1.04 against 0.54 J/m²). The dipole is unchecked. Where two metals' barriers were calculated to differ by 0.65 eV or more, the measured difference was typically a third of that, so a ranking of metals is the calculation's, and may not hold in real contacts. The 25 electron barriers that were calculated at 0.6 eV or less, with 1.5 eV or more for holes, were 0.5 eV too low on average. About a fifth of the library was added after this comparison: most of its magnets, ordered alloys and semimetals, every crystal of over 24 atoms, and those with Pr, Nd or a noble gas. Eleven electron barriers with those metals, seven of them Cr's, were then 0.77 eV off, or 0.43 without Cr on BN, which was 2.2 eV too low. Three more were stopped unfinished.", "properties": {"electron barrier": {"bar": "missed, with an error in a change of substrate of 0.63 eV, against a bar of 0.40 and 1.31 for predicting no change", "least_change_taken_as_resolved": "0.65 eV"}, "hole barrier": {"bar": "missed, with an error in a change of substrate of 0.80 eV, against a bar of 0.40 and 1.71 for predicting no change", "least_change_taken_as_resolved": "0.8 eV"}}, "failed": {"a barrier's change between two metals on one substrate": "an error of 0.44 eV, against a bar of 0.40 and 0.38 for predicting no change", "work of separation": "an error in a change of 1.04 J/m², against a bar of 0.45 and 0.54 for predicting no change"}}, "warnings": ["Under this face, InGaAs₂'s ordered cell has planes with unlike shares of In and Ga, where a random alloy's are alike. So its bare levels and the values belong to this ordering and ending, and needn't be the alloy's.", "InGaAs₂ is a small ordered cell, which stands for a crystal whose mixed atoms are usually disordered. Its gap and band edges may differ from a random one's by a few tenths of an eV.", "Nothing tests how far the two crystals would react in time, or whether this interface could be grown. Other faces, endings or oxygen contents can give very different values."], "caution": "Some of these results are doubtful; see the notes after them.", "substrate": {"formula": "InGaAs2", "space_group": "P-4m2", "lattice_lengths_A": [4.129, 4.129, 5.929], "face": "(100)", "cells_in_the_ending": 1, "outer_planes_before_relaxing": "InAs, GaAs at 2.1 Å", "on_the_relaxed_bare_face": "each element's outermost atom lies at a depth of 0.0 Å for As, 0.6 Å for In and 2.2 Å for Ga", "hse06_gap_eV": 0.56, "r2scan_rvv10_gap_without_spin_orbit_coupling_eV": 0.33, "spin_orbit_coupling_included": true, "bare_ionisation_energy_eV": 4.96, "bare_electron_affinity_eV": 4.4}, "film": {"formula": "PdCoO2", "space_group": "R-3m", "lattice_lengths_A": [2.817, 2.817, 17.74], "face": "(01-12)", "cells_in_the_ending": 1, "outer_planes_before_relaxing": "O, PdCo at 0.5 Å, O at 1.1 Å, O at 2.4 Å", "on_the_relaxed_bare_face": "each element's outermost atom lies at a depth of 0.0 Å for O, 0.6 Å for Co and 0.6 Å for Pd", "note": "The lattice lengths are the unstrained crystal's, and the bare levels the strained film's.", "bare_work_function_eV": 5.2}, "fit": "3 cells of PdCoO₂(01-12) on 2 of InGaAs₂(100), with [01-1-1] along [001], in 49.0 Å² and 108 atoms; the film is strained by −2.3% and −3.3% in the plane and +2.7% along its normal", "values": {"electron_barrier_eV": 0.31, "hole_barrier_eV": 0.25, "work_of_separation_J_per_m2": 1.36, "shortest_distance_across_A": 2.42, "interface_dipole_eV": 0.49}, "standard_errors": {"work_of_separation_J_per_m2": 0.01, "electron_barrier_eV": 0.02, "hole_barrier_eV": 0.02, "interface_dipole_eV": 0.13, "shortest_distance_across_A": 0.03}, "definitions": {"electron_barrier_eV": "The substrate's conduction edge less the Fermi level.", "hole_barrier_eV": "The Fermi level less the substrate's valence edge.", "work_of_separation_J_per_m2": "The energy to part the interface into two relaxed slabs, with the film still strained.", "shortest_distance_across_A": "The shortest distance between an atom of the substrate and one of the film.", "interface_dipole_eV": "How far joining raises the film's levels against the substrate's, from where a common vacuum level puts them.", "standard_errors": "Rough allowances for tied endings, a field in a slab, charge in r²SCAN's bands or a semimetal's gap on the k-mesh. They aren't statistical, and leave out the method's own error."}, "search": ["the learned potential PET-MAD, with D3's dispersion, relaxed 32 placings of 2 pairs of endings, and has a work of separation of 1.30 J/m² for this one", "InGaAs₂ ends, before relaxing and in one cell of its face, in InAs, GaAs at 2.1 Å", "PdCoO₂ ends, before relaxing and in one cell of its face, in O, PdCo at 0.5 Å, O at 1.1 Å, O at 2.4 Å", "InGaAs₂'s indices are on its ordered cell's axes, and its (100) is the (110) face of its parent zincblende"], "other_endings": ["in the same DFT with InGaAs₂ ending in GaAs, InAs at 2.1 Å, which ranks 0.01 J/m² behind: electron barrier 0.35 eV, hole barrier 0.21 eV, dipole +0.23 eV and work of separation 1.34 J/m², with a bare ionisation energy of 5.18 eV for InGaAs₂ and Co–As nearest across (its joined cell's furthest atom, of O, moved 0.32 Å)", "another pair of endings ties with the first, in this ranking or in the potential's alone, so its values could have come first"], "bonding": "shortest distance across 2.42 Å (O–In, the film's atom first); contacts within 1.17 times their covalent radii and 0.7 Å of both atoms' shortest: O–In 2.0 per nm² at 2.42 Å, Co–As 4.1 per nm² at 2.47 Å, Pd–In 6.1 per nm² at 2.61–2.76 Å", "structure": {"cell_A": [[0.0, 5.929, 0.0], [-8.257, 0.0, 0.0], [0.0, 0.0, 50.4]], "symbols": "Ga As In As Ga As In As Ga As In As Ga As In As Ga As In As Ga As In As Ga As In As Ga As In As Ga As In As Ga As In As Ga As In As Ga As In As O Co Pd O O Co Pd O O Co Pd O O Co Pd O O Co Pd O O Co Pd O O Co Pd O O Co Pd O O Co Pd O O Co Pd O O Co Pd O O Co Pd O O Co Pd O O Co Pd O O Co Pd O", "substrate_atoms": 48, "positions_from_the_learned_potential_A": [[-2.07, 2.57, 8.2], [-4.13, 1.47, 7.43], [-4.13, 0.03, 9.67], [-2.07, 4.35, 9.86], [-2.06, 2.94, 11.9], [-4.13, 1.56, 11.84], [-4.13, 0.0, 13.94], [-2.06, 4.33, 13.94], [-2.06, 2.96, 16.0], [-4.13, 1.6, 16.0], [-4.13, 0.0, 18.07], [-2.06, 4.33, 18.07], [-2.06, 2.96, 20.13], [-4.13, 1.6, 20.13], [-4.13, 0.0, 22.2], [-2.06, 4.33, 22.2], [-2.06, 2.96, 24.26], [-4.13, 1.6, 24.26], [-4.13, 5.89, 26.3], [-2.03, 4.33, 26.32], [-2.04, 2.98, 28.39], [-4.13, 1.69, 28.26], [-4.12, 0.15, 30.27], [-2.23, 4.25, 30.49], [-6.2, 2.57, 8.2], [-0.0, 1.47, 7.43], [-8.26, 0.03, 9.67], [-6.19, 4.35, 9.86], [-6.19, 2.94, 11.9], [-8.26, 1.56, 11.84], [0.0, 0.0, 13.94], [-6.19, 4.33, 13.94], [-6.19, 2.96, 16.0], [0.0, 1.6, 16.0], [0.0, 0.0, 18.07], [-6.19, 4.33, 18.07], [-6.19, 2.96, 20.13], [0.0, 1.6, 20.13], [0.0, 0.0, 22.2], [-6.19, 4.33, 22.2], [-6.19, 2.96, 24.26], [0.0, 1.6, 24.26], [-0.0, 0.04, 26.35], [-6.23, 4.33, 26.32], [-6.22, 2.98, 28.39], [-0.0, 1.56, 28.49], [-8.26, 5.73, 30.42], [-6.02, 4.25, 30.49], [-4.13, 0.17, 42.97], [-2.75, 5.1, 42.33], [-4.13, 2.01, 42.3], [-4.13, 3.92, 41.78], [-2.75, 5.55, 40.54], [-4.13, 4.45, 39.95], [-2.75, 1.49, 39.93], [-2.75, 3.35, 39.33], [-4.13, 5.0, 38.13], [-2.75, 3.9, 37.53], [-4.13, 0.93, 37.53], [-4.13, 2.8, 36.91], [-2.75, 4.46, 35.72], [-4.13, 3.36, 35.07], [-2.74, 0.42, 35.16], [-2.76, 2.26, 34.46], [-4.13, 3.94, 33.27], [-2.72, 2.86, 32.56], [-4.13, 5.88, 32.87], [-4.13, 1.77, 31.96], [-6.88, 0.17, 42.97], [-5.5, 5.1, 42.33], [-6.88, 2.01, 42.3], [-6.88, 3.92, 41.78], [-5.5, 5.55, 40.54], [-6.88, 4.45, 39.95], [-5.5, 1.49, 39.93], [-5.5, 3.35, 39.33], [-6.88, 5.0, 38.13], [-5.5, 3.9, 37.53], [-6.88, 0.93, 37.53], [-6.88, 2.8, 36.92], [-5.5, 4.46, 35.72], [-6.87, 3.35, 35.1], [-5.51, 0.42, 35.16], [-5.5, 2.26, 34.46], [-6.89, 3.92, 33.32], [-5.53, 2.86, 32.56], [-6.86, 5.83, 32.77], [-6.91, 1.73, 32.03], [-1.38, 0.17, 42.97], [-8.26, 5.1, 42.33], [-1.37, 2.01, 42.3], [-1.38, 3.92, 41.78], [-8.26, 5.55, 40.54], [-1.38, 4.45, 39.95], [-8.26, 1.49, 39.93], [-8.26, 3.35, 39.33], [-1.38, 5.0, 38.13], [-8.26, 3.9, 37.53], [-1.38, 0.93, 37.53], [-1.38, 2.8, 36.92], [-8.26, 4.45, 35.72], [-1.39, 3.36, 35.1], [-8.26, 0.4, 35.13], [-8.26, 2.26, 34.51], [-1.37, 3.92, 33.32], [-8.26, 2.75, 32.72], [-1.39, 5.83, 32.77], [-1.34, 1.73, 32.03]], "relaxed_positions_A": [[-2.07, 2.57, 8.2], [-4.13, 1.47, 7.43], [-4.13, 0.03, 9.67], [-2.07, 4.35, 9.86], [-2.06, 2.94, 11.9], [-4.13, 1.56, 11.84], [-4.13, 0.0, 13.94], [-2.06, 4.33, 13.94], [-2.06, 2.96, 16.0], [-4.13, 1.6, 16.0], [-4.13, 0.0, 18.07], [-2.06, 4.33, 18.07], [-2.06, 2.96, 20.13], [-4.13, 1.6, 20.13], [-4.13, 0.0, 22.2], [-2.06, 4.33, 22.2], [-2.06, 2.96, 24.26], [-4.13, 1.6, 24.26], [-4.13, 5.82, 26.26], [-2.01, 4.3, 26.33], [-2.05, 2.91, 28.39], [-4.13, 1.62, 28.21], [-4.13, 0.13, 30.25], [-2.29, 4.18, 30.47], [-6.2, 2.57, 8.2], [-0.0, 1.47, 7.43], [-8.26, 0.03, 9.67], [-6.19, 4.35, 9.86], [-6.19, 2.94, 11.9], [-8.26, 1.56, 11.84], [0.0, 0.0, 13.94], [-6.19, 4.33, 13.94], [-6.19, 2.96, 16.0], [0.0, 1.6, 16.0], [0.0, 0.0, 18.07], [-6.19, 4.33, 18.07], [-6.19, 2.96, 20.13], [0.0, 1.6, 20.13], [0.0, 0.0, 22.2], [-6.19, 4.33, 22.2], [-6.19, 2.96, 24.26], [0.0, 1.6, 24.26], [0.0, 0.04, 26.36], [-6.24, 4.3, 26.33], [-6.21, 2.91, 28.39], [0.0, 1.49, 28.54], [-8.26, 5.56, 30.45], [-5.97, 4.18, 30.47], [-4.13, 0.25, 42.98], [-2.75, 5.18, 42.34], [-4.13, 2.09, 42.31], [-4.13, 4.01, 41.79], [-2.75, 5.63, 40.55], [-4.13, 4.53, 39.96], [-2.75, 1.57, 39.94], [-2.75, 3.44, 39.34], [-4.13, 5.08, 38.14], [-2.75, 3.98, 37.54], [-4.13, 1.02, 37.54], [-4.13, 2.88, 36.92], [-2.75, 4.54, 35.73], [-4.13, 3.44, 35.08], [-2.75, 0.5, 35.17], [-2.76, 2.34, 34.49], [-4.13, 4.01, 33.27], [-2.72, 2.94, 32.57], [-4.13, 5.96, 32.86], [-4.13, 1.84, 31.96], [-6.88, 0.25, 42.98], [-5.5, 5.18, 42.34], [-6.88, 2.09, 42.31], [-6.88, 4.01, 41.79], [-5.5, 5.63, 40.55], [-6.88, 4.53, 39.96], [-5.5, 1.57, 39.94], [-5.5, 3.44, 39.34], [-6.88, 5.08, 38.14], [-5.5, 3.98, 37.54], [-6.88, 1.02, 37.54], [-6.88, 2.88, 36.94], [-5.5, 4.54, 35.73], [-6.87, 3.44, 35.11], [-5.5, 0.5, 35.17], [-5.5, 2.34, 34.49], [-6.88, 4.0, 33.34], [-5.54, 2.94, 32.57], [-6.87, 5.93, 32.81], [-6.92, 1.83, 32.07], [-1.37, 0.25, 42.98], [-8.26, 5.18, 42.34], [-1.37, 2.09, 42.31], [-1.37, 4.01, 41.79], [-8.26, 5.63, 40.55], [-1.38, 4.53, 39.96], [-8.26, 1.57, 39.94], [-8.26, 3.44, 39.34], [-1.37, 5.08, 38.14], [-8.26, 3.98, 37.54], [-1.38, 1.02, 37.54], [-1.38, 2.88, 36.94], [-8.26, 4.54, 35.73], [-1.39, 3.44, 35.11], [-8.26, 0.48, 35.14], [-8.26, 2.35, 34.53], [-1.37, 4.0, 33.34], [-8.26, 2.84, 32.74], [-1.39, 5.93, 32.81], [-1.33, 1.83, 32.07]], "largest_force_eV_per_A": 0.021}, "notes_on_the_results": {"known_limit": "Against measurements of liquid metals on crystals with a gap, this method's works of separation did worse than predicting no change. They are those of ideal, clean faces, and can be many times the measured ones, above all on diamond, SiC and nitrides. "}, "run_times": ["structure search with the learned potential PET-MAD and D3 (108 atoms): 165 s on 16 vCPUs (AMD EPYC).", "r²SCAN+rVV10 potentials and edges of a bulk crystal in our DFT code (4 atoms): 6 s on 16 vCPUs (AMD EPYC).", "HSE06 band edges of a bulk crystal in our DFT code (4 atoms): 7 s on 16 vCPUs (AMD EPYC).", "r²SCAN+rVV10 relaxation of a slab in our DFT code, 5 runs (48 to 108 atoms): 30 to 360 s each on 16 vCPUs (AMD EPYC, Intel Xeon).", "r²SCAN+rVV10 single point of a slab in our DFT code, 5 runs (48 to 108 atoms): 61 to 529 s each on 16 vCPUs (AMD EPYC, Intel Xeon)."]}